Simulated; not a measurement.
{"formula": "YPt2In5", "space_group": "Immm", "property": "plasma frequency and Fermi velocity", "method": {"name": "r²SCAN", "program": "The DFT code and BoltzTraP2 26.3.1", "known_error": "In our tests on 28 metals, its plasma frequencies missed the measured ones by 13% in the median and were mostly too high, most of all in the magnets Fe and FeSn, at 1.7 and 2.6 times the measured."}, "notes": ["BoltzTraP2 interpolated the bands from 1319 irreducible k-points. The sums over the Fermi surface are at 300 K, without spin–orbit coupling. The plasma frequency is Drude's, unscreened. All electrons are taken to have one mean free path λ, which isn't calculated. Correlations that make electrons heavier are left out."], "structure": {"cell": {"a": 4.185, "b": 8.428, "c": 10.074}, "sites": [["Y", "2a", 0, 0, 0], ["Pt", "4j", 0.5, 0, 0.2257], ["In", "2d", 0.5, 0, 0.5], ["In", "8l", 0, 0.1897, 0.3455]], "relaxed_in": "r²SCAN", "starting_structure": "a guess, made by putting other elements into a known structure and scaling its cell"}, "values": {"plasma_frequency_eV": 4.37, "rms_fermi_velocity_1e5_m_per_s": 6.7, "resistivity_times_mean_free_path_1e-16_ohm_m2": 18.9, "lowest_plasma_frequency_eV": 3.93, "highest_plasma_frequency_eV": 4.93, "resistivity_times_mean_free_path_along_best_axis_1e-16_ohm_m2": 15.6, "resistivity_times_mean_free_path_along_worst_axis_1e-16_ohm_m2": 21.2}, "ground_state": {"method": "r²SCAN", "program": "dft", "energy_above_hull_meV_per_atom": 109, "magnetic_order": "none"}, "notes_on_the_results": {"notes": ["The plasma frequency is 4.93 eV along a, 4.19 along c and 3.93 along b, with a root mean square of 4.37. On their own k-mesh, these sums have 0.36 states per eV and atom at the Fermi level.", "The resistivity times λ is 15.6 × 10⁻¹⁶ Ω m² along a, 21.0 along b and 21.2 along c, with a harmonic mean of 18.9."]}, "run_times": {"this_property": ["r²SCAN single point with band energies (8 atoms, 288 k-points, bands at 78 k-points): 20 s on 4 vCPUs (AMD EPYC).", "r²SCAN single point with band energies, 6 runs (8 atoms, 288 k-points): from 11 s (bands at 192 k-points) to 30 s (bands at 1,319 k-points) on 16 vCPUs (AMD EPYC), summing to 1.9 min.", "BoltzTraP2, band interpolation and Boltzmann transport, 4 runs (8 atoms, 5 bands): from 7 s (78 irreducible k-points) to 14 s (1,319 irreducible k-points) on 4 vCPUs (Intel Xeon), summing to 40 s.", "Together these used 34 vCPU-minutes."]}}